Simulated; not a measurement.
{"formula": "Cm3Os2O10", "space_group": "P-1", "property": "Bader charges", "method": {"name": "r²SCAN, with Bader's analysis of the density", "program": "our DFT code", "known_error": "In our tests on over 100 crystals, our DFT code's and VASP's mean charges of an element differed by 0.01 e in the median, and by about 0.3 e at most, in perchlorates, where our DFT code's match a calculation with all the electrons."}, "notes": ["Sites are numbered by element in the order of the structure's list, and are given only where an element's atoms differ by 0.05 e or more.", "A Bader charge is not an oxidation state: in a salt it's usually smaller, and in an alloy it also counts how the atoms share the space.", "Our own script averages the atoms' charges, and gives any maximum of the density on a bond between two like atoms of a non-metal or metalloid to those atoms.", "Electrons between the atoms, as in an electride, count as an atom's unless the density has a maximum there.", "The values leave out spin–orbit coupling.", "The remaining notes are on the crystal's structure and ground state.", "Nearly all the compounds of Cm from which the hull is built are copies of like elements' compounds, so a missing competing phase is likelier than usual.", "Without a U, r²SCAN can turn an insulating oxide or halide with moments into a metal.", "r²SCAN can choose the wrong magnetic order in a metal."], "structure": {"cell": {"a": 5.436, "b": 5.445, "c": 7.077, "alpha": 72.06, "beta": 71.62, "gamma": 89.27}, "sites": [["Cm", "1a", 0, 0, 0], ["Cm", "2i", 0.2557, 0.7469, 0.518], ["Os", "2i", 0.3666, 0.3696, 0.1717], ["O", "2i", 0.0818, 0.5708, 0.1871], ["O", "2i", 0.1122, 0.0686, 0.2817], ["O", "2i", 0.31, 0.3462, 0.4639], ["O", "2i", 0.3771, 0.8664, 0.7763], ["O", "2i", 0.3897, 0.3213, 0.9021]], "relaxed_in": "r²SCAN", "starting_structure": "a guess, made by putting other elements into another crystal's structure, with its cell estimated from like compounds, by learned potentials and a fit to DFT's volumes"}, "values": {"mean_charges_e": {"Cm": 2.21, "Os": 2.29, "O": -1.12}, "charges_of_unlike_sites_e": {"Cm1": 2.28, "Cm2": 2.18, "O1": -1.08, "O2": -1.19, "O3": -1.18, "O4": -1.14, "O5": -1.02}, "mean_basin_volumes_Å3": {"Cm": 16.6, "Os": 9.8, "O": 11.9}}, "ground_state": {"method": "r²SCAN", "program": "our DFT code", "energy_above_hull_meV_per_atom": 0, "magnetic_order": "antiferromagnetic"}, "notes_on_the_results": {"notes": ["The remaining notes are on the crystal's structure and ground state.", "The crystal's relaxation began in space group C2/m with 15 atoms in the primitive cell, and didn't keep that symmetry.", "Spin–orbit coupling takes the ground state's density of states at the Fermi level from 0.06 to 0.11 per eV per atom."]}, "run_times": {"this_property": ["Our DFT code, r²SCAN single point with Bader charges (30 atoms, 288 k-points, spin-polarised): 5.3 min on 16 vCPUs (Intel Xeon)."]}}